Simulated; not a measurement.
{"material": "P6₃/mmc Sr(10-10) on Pmn2₁ Te₂SO₇(010)", "family": "metals on semiconductors and insulators", "design": {"substrate": "Te2SO7", "film": "Sr", "fit": 1}, "method": "One abrupt interface between two stoichiometric slabs in vacuum, at 0 K, with the film strained to the substrate. Indices are on the axes of each space group's standard setting. Each crystal was relaxed beforehand in r²SCAN+rVV10 in VASP. The learned potential PET-MAD ranked its faces and endings, and with D3 chose the arrangement, and but for magnetic metals and some other magnets set the film's thinning and inner displacements and each slab's far face, which DFT holds as they are. r²SCAN+rVV10 in our DFT code (PAW, 480 eV, dipole correction) relaxed up to 6 Å on each side of the interface, and the same atoms of each slab alone, for up to three pairs of endings. The values are those of the pair with the highest work of separation less the cost of its two cuts, which is the potential's less what the bare slabs gain in DFT. Band edges are those of the unstrained bulk crystals in HSE06, plus any spin–orbit shift from r²SCAN in VASP, lined up by the atoms' potentials in each slab's middle, and followed to the interface along any field there.", "check_against_measurements": {"summary": "The barriers were compared with published measurements on 249 pairs, whatever face was measured and with a pair's two barriers related by its measured gap, and were 0.45 eV off for electrons and 0.53 for holes (root mean square), with the largest misses on wide gaps. Their differences between two substrates under one metal beat predicting none, though for electrons only narrowly without the gaps of over 5 eV, but those between two metals on one substrate didn't: they were 0.44 eV off against 0.38, though 70% of those measured at 0.2 eV or more had the right sign. The works were compared with those of 62 pairs, mostly from liquid drops on ceramics or glass and then raised by 28% (the median by which the solid metals' calculated surface energies exceed their liquids' measured surface tensions), and were 0.76 J/m² too high on average, most of all on nitrides, SiC and diamond, and their differences were worse than predicting none (1.04 against 0.54 J/m²). The dipole is unchecked. Where two metals' barriers were calculated to differ by 0.65 eV or more, the measured difference was typically a third of that, so a ranking of metals is the calculation's, and may not hold in real contacts. The 25 electron barriers that were calculated at 0.6 eV or less, with 1.5 eV or more for holes, were 0.5 eV too low on average. About a fifth of the library was added after this comparison: most of its magnets, ordered alloys and semimetals, every crystal of over 24 atoms, and those with Pr, Nd or a noble gas. Eleven electron barriers with those metals, seven of them Cr's, were then 0.77 eV off, or 0.43 without Cr on BN, which was 2.2 eV too low. Three more were stopped unfinished.", "properties": {"electron barrier": {"bar": "missed, with an error in a change of substrate of 0.63 eV, against a bar of 0.40 and 1.31 for predicting no change", "least_change_taken_as_resolved": "0.65 eV"}, "hole barrier": {"bar": "missed, with an error in a change of substrate of 0.80 eV, against a bar of 0.40 and 1.71 for predicting no change", "least_change_taken_as_resolved": "0.8 eV"}}, "failed": {"a barrier's change between two metals on one substrate": "an error of 0.44 eV, against a bar of 0.40 and 0.38 for predicting no change", "work of separation": "an error in a change of 1.04 J/m², against a bar of 0.45 and 0.54 for predicting no change"}}, "known_limit": "Against measurements of liquid metals on crystals with a gap, this method's works of separation did worse than predicting no change. They are those of ideal, clean faces, and can be many times the measured ones, above all on diamond, SiC and nitrides.", "warnings": ["Nothing tests how far the two crystals would react in time, or whether this interface could be grown. Other faces, endings or oxygen contents can give very different values."], "caution": "Some of these results are doubtful; see the notes after them.", "substrate": {"formula": "Te2SO7", "space_group": "Pmn2_1", "lattice_lengths_A": [8.824, 6.931, 4.598], "face": "(010)", "cells_in_the_ending": 1, "outer_planes_before_relaxing": "O, SO₂ at 1.5 Å, O at 2.4 Å", "on_the_relaxed_bare_face": "each element's outermost atom lies at a depth of 0.0 Å for O, 1.3 Å for S and 3.2 Å for Te", "hse06_gap_eV": 4.83, "r2scan_rvv10_gap_without_spin_orbit_coupling_eV": 4.11, "spin_orbit_coupling_included": true, "bare_ionisation_energy_eV": 9.13, "bare_electron_affinity_eV": 4.3}, "film": {"formula": "Sr", "space_group": "P6_3/mmc", "lattice_lengths_A": [4.275, 4.275, 7.102], "face": "(10-10)", "cells_in_the_ending": 1, "outer_planes_before_relaxing": "Sr, Sr at 1.2 Å", "note": "The lattice lengths are the unstrained crystal's, and the bare levels the strained film's.", "bare_work_function_eV": 2.65}, "fit": "4 cells of Sr(10-10) on 3 of Te₂SO₇(010), with [1-210] along [100], in 121.7 Å² and 212 atoms; the film is strained by +3.2% and −2.9% in the plane and −0.5% along its normal", "values": {"electron_barrier_eV": 1.66, "hole_barrier_eV": 3.17, "work_of_separation_J_per_m2": 3.37, "shortest_distance_across_A": 2.28, "interface_dipole_eV": -3.31}, "standard_errors": {}, "definitions": {"electron_barrier_eV": "The substrate's conduction edge less the Fermi level.", "hole_barrier_eV": "The Fermi level less the substrate's valence edge.", "work_of_separation_J_per_m2": "The energy to part the interface into two relaxed slabs, with the film still strained.", "shortest_distance_across_A": "The shortest distance between an atom of the substrate and one of the film.", "interface_dipole_eV": "How far joining raises the film's levels against the substrate's, from where a common vacuum level puts them."}, "search": ["the learned potential PET-MAD, with D3's dispersion, relaxed 32 placings, and has a work of separation of 1.42 J/m² for this one", "Te₂SO₇ ends, before relaxing and in one cell of its face, in O, SO₂ at 1.5 Å, O at 2.4 Å", "Sr ends, before relaxing and in one cell of its face, in Sr, Sr at 1.2 Å"], "other_endings": [], "bonding": "shortest distance across 2.28 Å (Sr–O, the film's atom first); contacts within 1.17 times their covalent radii and 0.7 Å of both atoms' shortest: Sr–O 21.4 per nm² at 2.28–3.04 Å, Sr–S 2.5 per nm² at 3.07–3.16 Å, Sr–Te 0.8 per nm² at 3.16 Å", "structure": {"cell_A": [[0.0, 8.824, 0.0], [-13.794, 0.0, 0.0], [0.0, 0.0, 50.4]], "symbols": "O S O O O Te Te O O O O O O Te Te O O O O S S O O O O Te Te O O O O O O Te Te O O O O S S O O O O Te Te O O O O O O Te Te O O O S O O S O O O Te Te O O O O O O Te Te O O O O S S O O O O Te Te O O O O O O Te Te O O O O S S O O O O Te Te O O O O O O Te Te O O O S O O S O O O Te Te O O O O O O Te Te O O O O S S O O O O Te Te O O O O O O Te Te O O O O S S O O O O Te Te O O O O O O Te Te O O O S O Sr Sr Sr Sr Sr Sr Sr Sr Sr Sr Sr Sr Sr Sr Sr Sr Sr Sr Sr Sr Sr Sr Sr Sr Sr Sr Sr Sr Sr Sr Sr Sr", "substrate_atoms": 180, "positions_from_the_learned_potential_A": [[-8.88, 4.42, 7.1], [-4.87, 4.42, 8.39], [-5.73, 3.19, 8.61], [-5.73, 5.64, 8.61], [-8.47, 4.41, 9.52], [-6.89, 2.67, 10.37], [-6.9, 6.15, 10.38], [-5.22, 1.97, 10.99], [-5.23, 6.86, 11.0], [-6.38, 4.41, 11.04], [-8.68, 8.82, 12.33], [-7.51, 2.4, 12.3], [-7.52, 6.41, 12.3], [-4.6, 1.78, 12.9], [-4.61, 7.05, 12.91], [-9.06, 4.41, 13.9], [-6.17, 0.0, 14.03], [-8.09, 1.22, 14.82], [-8.09, 7.6, 14.82], [-7.26, 0.0, 15.03], [-4.96, 4.41, 15.27], [-5.79, 3.19, 15.48], [-5.79, 5.63, 15.48], [-8.47, 4.41, 16.27], [-6.76, 0.0, 16.4], [-6.91, 2.64, 17.38], [-6.91, 6.18, 17.38], [-5.19, 2.09, 17.96], [-5.19, 6.73, 17.96], [-6.48, 4.41, 17.98], [-8.78, 0.0, 19.25], [-7.49, 2.32, 19.27], [-7.49, 6.5, 19.27], [-4.62, 1.77, 19.85], [-4.62, 7.06, 19.85], [-9.06, 4.41, 20.83], [-6.17, 0.0, 20.96], [-8.09, 1.22, 21.75], [-8.09, 7.6, 21.75], [-7.26, 0.0, 21.96], [-4.96, 4.41, 22.2], [-5.79, 3.19, 22.41], [-5.79, 5.63, 22.41], [-8.47, 4.41, 23.2], [-6.77, 8.81, 23.36], [-6.95, 2.64, 24.23], [-6.95, 6.2, 24.23], [-5.2, 2.02, 24.82], [-5.18, 6.78, 24.81], [-6.49, 4.42, 24.89], [-9.31, 0.02, 26.86], [-7.43, 2.22, 26.22], [-7.39, 6.65, 26.18], [-4.67, 1.81, 26.69], [-4.67, 7.01, 26.68], [-6.13, 0.0, 28.0], [-7.9, 1.24, 29.11], [-7.9, 7.59, 29.1], [-7.07, 0.0, 29.11], [-6.36, 0.02, 30.47], [-4.28, 4.42, 7.1], [-0.27, 4.42, 8.39], [-1.14, 3.19, 8.61], [-1.13, 5.64, 8.61], [-3.87, 4.41, 9.52], [-2.29, 2.67, 10.37], [-2.3, 6.15, 10.38], [-0.62, 1.97, 10.99], [-0.63, 6.86, 11.0], [-1.78, 4.41, 11.04], [-4.08, 8.82, 12.33], [-2.91, 2.4, 12.3], [-2.92, 6.41, 12.3], [-0.0, 1.78, 12.9], [-0.01, 7.05, 12.91], [-4.46, 4.41, 13.9], [-1.58, 0.0, 14.03], [-3.5, 1.22, 14.82], [-3.5, 7.6, 14.82], [-2.66, 0.0, 15.03], [-0.36, 4.41, 15.27], [-1.2, 3.19, 15.48], [-1.2, 5.63, 15.48], [-3.88, 4.41, 16.27], [-2.16, 0.0, 16.4], [-2.32, 2.64, 17.38], [-2.32, 6.18, 17.38], [-0.6, 2.09, 17.96], [-0.6, 6.73, 17.96], [-1.88, 4.41, 17.98], [-4.18, 0.0, 19.25], [-2.9, 2.32, 19.27], [-2.9, 6.5, 19.27], [-0.02, 1.77, 19.85], [-0.02, 7.06, 19.85], [-4.46, 4.41, 20.83], [-1.58, 0.0, 20.96], [-3.5, 1.22, 21.75], [-3.5, 7.6, 21.75], [-2.66, 0.0, 21.96], [-0.36, 4.41, 22.2], [-1.2, 3.19, 22.41], [-1.2, 5.63, 22.41], [-3.88, 4.41, 23.2], [-2.18, 0.02, 23.35], [-2.36, 2.65, 24.17], [-2.36, 6.19, 24.17], [-0.64, 1.99, 24.84], [-0.63, 6.84, 24.83], [-1.83, 4.42, 24.83], [-4.09, 0.0, 26.28], [-2.95, 2.44, 26.2], [-2.94, 6.38, 26.2], [-0.06, 1.79, 26.67], [-0.05, 7.03, 26.67], [-1.66, 0.02, 27.96], [-3.5, 1.23, 29.01], [-3.49, 7.6, 29.01], [-2.67, 0.01, 29.02], [-1.97, 0.01, 30.4], [-13.47, 4.42, 7.1], [-9.47, 4.42, 8.39], [-10.33, 3.19, 8.61], [-10.33, 5.64, 8.61], [-13.06, 4.41, 9.52], [-11.49, 2.67, 10.37], [-11.5, 6.15, 10.38], [-9.82, 1.97, 10.99], [-9.83, 6.86, 11.0], [-10.98, 4.41, 11.04], [-13.28, 8.82, 12.33], [-12.11, 2.4, 12.3], [-12.12, 6.41, 12.3], [-9.2, 1.78, 12.9], [-9.2, 7.05, 12.91], [-13.66, 4.41, 13.9], [-10.77, 0.0, 14.03], [-12.69, 1.22, 14.82], [-12.69, 7.6, 14.82], [-11.86, 0.0, 15.03], [-9.56, 4.41, 15.27], [-10.39, 3.19, 15.48], [-10.39, 5.63, 15.48], [-13.07, 4.41, 16.27], [-11.36, 0.0, 16.4], [-11.51, 2.64, 17.38], [-11.51, 6.18, 17.38], [-9.79, 2.09, 17.96], [-9.79, 6.73, 17.96], [-11.08, 4.41, 17.98], [-13.38, 0.0, 19.25], [-12.09, 2.32, 19.27], [-12.09, 6.5, 19.27], [-9.21, 1.77, 19.85], [-9.21, 7.06, 19.85], [-13.66, 4.41, 20.83], [-10.77, 0.0, 20.96], [-12.69, 1.22, 21.75], [-12.69, 7.6, 21.75], [-11.86, 0.0, 21.96], [-9.56, 4.41, 22.2], [-10.39, 3.19, 22.41], [-10.39, 5.63, 22.41], [-13.07, 4.41, 23.2], [-11.37, 0.01, 23.35], [-11.49, 2.64, 24.2], [-11.47, 6.18, 24.23], [-9.79, 2.03, 24.87], [-9.76, 6.75, 24.91], [-10.99, 4.4, 24.86], [-13.16, 0.01, 26.4], [-12.15, 2.41, 26.21], [-12.12, 6.4, 26.24], [-9.27, 1.94, 26.78], [-9.25, 6.71, 26.84], [-10.96, 0.02, 29.97], [-12.93, 1.25, 29.15], [-12.92, 7.6, 29.15], [-12.42, 0.01, 29.79], [-13.04, 0.01, 31.2], [-4.13, 2.22, 43.3], [-7.58, 0.01, 42.17], [-4.14, 4.43, 39.7], [-7.58, 2.23, 38.53], [-4.13, 2.23, 36.04], [-7.53, 0.02, 34.94], [-4.08, 4.43, 32.44], [-7.55, 2.25, 31.3], [-11.03, 2.22, 43.3], [-0.68, 0.01, 42.17], [-11.03, 4.43, 39.7], [-0.69, 2.23, 38.53], [-11.03, 2.23, 36.04], [-0.75, 0.02, 34.88], [-11.05, 4.43, 32.47], [-0.68, 2.14, 31.02], [-4.13, 6.63, 43.3], [-7.58, 4.43, 42.17], [-4.14, 0.02, 39.7], [-7.58, 6.64, 38.53], [-4.13, 6.64, 36.04], [-7.58, 4.43, 34.87], [-4.21, 0.03, 31.71], [-7.55, 6.59, 31.29], [-11.03, 6.63, 43.3], [-0.68, 4.43, 42.17], [-11.03, 0.02, 39.7], [-0.69, 6.64, 38.53], [-11.03, 6.64, 36.04], [-0.68, 4.43, 34.82], [-10.91, 0.02, 32.49], [-0.68, 6.71, 31.02]], "relaxed_positions_A": [[-8.88, 4.42, 7.1], [-4.87, 4.42, 8.39], [-5.73, 3.19, 8.61], [-5.73, 5.64, 8.61], [-8.47, 4.41, 9.52], [-6.89, 2.67, 10.37], [-6.9, 6.15, 10.38], [-5.22, 1.97, 10.99], [-5.23, 6.86, 11.0], [-6.38, 4.41, 11.04], [-8.68, 8.82, 12.33], [-7.51, 2.4, 12.3], [-7.52, 6.41, 12.3], [-4.6, 1.78, 12.9], [-4.61, 7.05, 12.91], [-9.06, 4.41, 13.9], [-6.17, 0.0, 14.03], [-8.09, 1.22, 14.82], [-8.09, 7.6, 14.82], [-7.26, 0.0, 15.03], [-4.96, 4.41, 15.27], [-5.79, 3.19, 15.48], [-5.79, 5.63, 15.48], [-8.47, 4.41, 16.27], [-6.76, 0.0, 16.4], [-6.91, 2.64, 17.38], [-6.91, 6.18, 17.38], [-5.19, 2.09, 17.96], [-5.19, 6.73, 17.96], [-6.48, 4.41, 17.98], [-8.78, 0.0, 19.25], [-7.49, 2.32, 19.27], [-7.49, 6.5, 19.27], [-4.62, 1.77, 19.85], [-4.62, 7.06, 19.85], [-9.06, 4.41, 20.83], [-6.17, 0.0, 20.96], [-8.09, 1.22, 21.75], [-8.09, 7.6, 21.75], [-7.26, 0.0, 21.96], [-4.96, 4.41, 22.2], [-5.79, 3.19, 22.41], [-5.79, 5.63, 22.41], [-8.47, 4.41, 23.2], [-6.75, 8.85, 23.33], [-6.9, 2.59, 24.15], [-6.75, 6.16, 24.68], [-5.13, 2.1, 24.72], [-4.89, 6.39, 25.11], [-6.56, 4.28, 25.0], [-9.45, 0.71, 27.39], [-7.43, 2.05, 26.07], [-6.95, 6.37, 26.58], [-4.63, 1.75, 26.6], [-4.68, 6.14, 27.11], [-5.52, -0.73, 30.17], [-6.34, 1.31, 29.13], [-7.91, 8.39, 29.83], [-6.62, 0.23, 30.1], [-6.73, 0.94, 31.47], [-4.28, 4.42, 7.1], [-0.27, 4.42, 8.39], [-1.14, 3.19, 8.61], [-1.13, 5.64, 8.61], [-3.87, 4.41, 9.52], [-2.29, 2.67, 10.37], [-2.3, 6.15, 10.38], [-0.62, 1.97, 10.99], [-0.63, 6.86, 11.0], [-1.78, 4.41, 11.04], [-4.08, 8.82, 12.33], [-2.91, 2.4, 12.3], [-2.92, 6.41, 12.3], [-0.0, 1.78, 12.9], [-0.01, 7.05, 12.91], [-4.46, 4.41, 13.9], [-1.58, 0.0, 14.03], [-3.5, 1.22, 14.82], [-3.5, 7.6, 14.82], [-2.66, 0.0, 15.03], [-0.36, 4.41, 15.27], [-1.2, 3.19, 15.48], [-1.2, 5.63, 15.48], [-3.88, 4.41, 16.27], [-2.16, 0.0, 16.4], [-2.32, 2.64, 17.38], [-2.32, 6.18, 17.38], [-0.6, 2.09, 17.96], [-0.6, 6.73, 17.96], [-1.88, 4.41, 17.98], [-4.18, 0.0, 19.25], [-2.9, 2.32, 19.27], [-2.9, 6.5, 19.27], [-0.02, 1.77, 19.85], [-0.02, 7.06, 19.85], [-4.46, 4.41, 20.83], [-1.58, 0.0, 20.96], [-3.5, 1.22, 21.75], [-3.5, 7.6, 21.75], [-2.66, 0.0, 21.96], [-0.36, 4.41, 22.2], [-1.2, 3.19, 22.41], [-1.2, 5.63, 22.41], [-3.88, 4.41, 23.2], [-2.16, 0.02, 23.34], [-2.4, 2.52, 24.1], [-2.34, 6.03, 24.55], [-0.6, 2.05, 24.61], [-0.48, 6.36, 25.09], [-2.1, 4.19, 25.05], [-5.05, 0.02, 26.65], [-2.8, 1.68, 25.9], [-2.72, 6.36, 26.44], [-0.19, 1.29, 26.35], [-0.02, 6.62, 26.95], [-1.26, 2.6, 30.13], [-2.7, 1.32, 28.61], [-2.04, 9.21, 30.74], [-2.38, 1.63, 29.97], [-3.57, 2.23, 30.72], [-13.47, 4.42, 7.1], [-9.47, 4.42, 8.39], [-10.33, 3.19, 8.61], [-10.33, 5.64, 8.61], [-13.06, 4.41, 9.52], [-11.49, 2.67, 10.37], [-11.5, 6.15, 10.38], [-9.82, 1.97, 10.99], [-9.83, 6.86, 11.0], [-10.98, 4.41, 11.04], [-13.28, 8.82, 12.33], [-12.11, 2.4, 12.3], [-12.12, 6.41, 12.3], [-9.2, 1.78, 12.9], [-9.2, 7.05, 12.91], [-13.66, 4.41, 13.9], [-10.77, 0.0, 14.03], [-12.69, 1.22, 14.82], [-12.69, 7.6, 14.82], [-11.86, 0.0, 15.03], [-9.56, 4.41, 15.27], [-10.39, 3.19, 15.48], [-10.39, 5.63, 15.48], [-13.07, 4.41, 16.27], [-11.36, 0.0, 16.4], [-11.51, 2.64, 17.38], [-11.51, 6.18, 17.38], [-9.79, 2.09, 17.96], [-9.79, 6.73, 17.96], [-11.08, 4.41, 17.98], [-13.38, 0.0, 19.25], [-12.09, 2.32, 19.27], [-12.09, 6.5, 19.27], [-9.21, 1.77, 19.85], [-9.21, 7.06, 19.85], [-13.66, 4.41, 20.83], [-10.77, 0.0, 20.96], [-12.69, 1.22, 21.75], [-12.69, 7.6, 21.75], [-11.86, 0.0, 21.96], [-9.56, 4.41, 22.2], [-10.39, 3.19, 22.41], [-10.39, 5.63, 22.41], [-13.07, 4.41, 23.2], [-11.36, 0.02, 23.34], [-11.58, 2.66, 24.23], [-11.23, 6.24, 24.51], [-9.85, 1.96, 24.82], [-9.57, 6.61, 25.18], [-11.08, 4.35, 25.03], [-11.95, -2.18, 26.45], [-12.21, 2.21, 26.16], [-13.83, 4.93, 27.64], [-9.23, 2.33, 26.63], [-9.37, 3.82, 29.8], [-10.64, -0.82, 29.51], [-12.3, 0.66, 28.48], [-12.99, 7.43, 29.57], [-12.01, -0.28, 29.56], [-12.13, 0.46, 30.87], [-3.24, 3.4, 43.22], [-6.69, 1.19, 42.1], [-3.24, 5.61, 39.63], [-6.69, 3.41, 38.46], [-3.24, 3.41, 35.97], [-6.82, 1.3, 34.49], [-2.21, 3.99, 32.06], [-6.08, 3.34, 30.38], [-10.14, 3.4, 43.22], [0.21, 1.19, 42.1], [-10.14, 5.61, 39.63], [0.21, 3.41, 38.46], [-10.14, 3.41, 35.97], [0.27, 1.38, 34.93], [-10.51, 5.23, 32.39], [1.03, 3.17, 28.63], [-3.24, 7.81, 43.22], [-6.69, 5.61, 42.1], [-3.24, 1.2, 39.63], [-6.69, 7.82, 38.46], [-3.24, 7.82, 35.97], [-6.6, 5.65, 34.56], [-4.1, -0.17, 32.03], [-9.13, 7.21, 27.49], [-10.14, 7.81, 43.22], [0.21, 5.61, 42.1], [-10.14, 1.2, 39.63], [0.21, 7.82, 38.46], [-10.14, 7.82, 35.97], [0.16, 5.65, 35.11], [-9.59, 0.76, 31.26], [-0.26, 7.83, 31.74]], "largest_force_eV_per_A": 0.178}, "notes_on_the_results": {"warnings": ["The joined cell has rearranged, moving an atom of Te in Te₂SO₇ by 4.4 Å and an atom of Sr in Sr by 4.4 Å, and another search could end elsewhere.", "The crystals have begun to react or mix, and the values include that. These atoms have lost at least half of their shortest bonds to their own crystal, and are bonded to the other: 3 O of Te₂SO₇ (from Te to Sr) and 1 Te of Te₂SO₇ (from O to Sr).", "In the joined cell, through much of the slab of Sr, some distances between neighbours have changed by about 0.7 Å beyond any strain, so it may no longer have the structure that is named."]}, "run_times": ["structure search with the learned potential PET-MAD and D3 (212 atoms): 772 s on 16 vCPUs (AMD EPYC).", "r²SCAN+rVV10 potentials and edges of a bulk crystal in our DFT code (20 atoms): 8 s on 16 vCPUs (AMD EPYC).", "HSE06 band edges of a bulk crystal in our DFT code (20 atoms): 12 s on 16 vCPUs (Intel Xeon).", "r²SCAN+rVV10 relaxation of a slab in our DFT code, 4 runs (180 to 212 atoms): 706 to 4,002 s each on 16 vCPUs (Intel Xeon).", "r²SCAN+rVV10 single point of a slab in our DFT code, 2 runs (180 to 212 atoms): 250 to 365 s each on 16 vCPUs (Intel Xeon).", "r²SCAN+rVV10 relaxation of a slab in our DFT code (32 atoms): 99 s on 16 vCPUs (Intel Xeon).", "r²SCAN+rVV10 single point of a slab in our DFT code (32 atoms): 171 s on 16 vCPUs (Intel Xeon)."]}